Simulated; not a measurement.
{"film": "amorphous In–Zn oxide (In:Zn = 2:1)", "defect": "an oxygen vacancy", "series": "Oxygen vacancies in amorphous In–Zn oxide (In:Zn = 2:1), from site to site", "method": "Plane-wave PAW DFT in our DFT code, at the one k-point (¼, ¼, ¼) and at the film's own fixed lattice. r²SCAN found the structures, with the middle of a smooth cutoff at 330 eV in the searches and then at 540 eV. HSE06, DD-PBE0 and HISS are single points at those structures, at 510 eV. DD-PBE0 has 1/ε∞ = 0.246 of exact exchange, by the film's calculated ε∞, and HISS is a double range-separated hybrid. An even number of electrons was relaxed without spin, and then tested for a lower magnetic state in r²SCAN, but in the hybrids only at saddles with a narrow gap. \"HSE06, relaxed\" is no single point, but has each structure converged again in HSE06. At each charge DFT relaxed starting structures about the site, and for a full shell that stayed there a learned potential proposed more. The lowest form at the site was taken, which needn't be the lowest in the cell. Where hops were searched, it then settled, step by step, into any lower minimum that it reaches with its electrons kept, either over less than 0.2 eV or, if that minimum is no hop away, by a way no higher than its lowest hop. Values are for the settled form unless they say otherwise. A vacancy lies at that O site of the perfect film which is left over when all O are matched to those by the least movement, so it can move while trapped electrons stay on some of the same metals. An ionised one often settles at another site, and its main level then includes that move. Annealing, which wasn't done, would let an ionised one find lower sites and the glass close up further about it, and so raise its levels. A hop moves an O or H by over 1.5 Å to another site, or changes what an H is bonded to. It keeps any trapped electrons at every minimum and saddle on its way, and in r²SCAN has a barrier back of at least 0.15 eV. Its barrier is r²SCAN's highest saddle over the start, with no zero-point energy or correction for images. Where it has several, those within 0.1 eV of that one were tested too, and some lower ones, as where its prefactor is large. Its rate adds the waiting time over any of them that lengthens the wait by a quarter or more in some method. An untested one may still be the slowest. A rate is along that one way, and counts no time in any minimum but the start. A hop's end may fall further. A single hop may be undone, so these aren't the activation energies of diffusion. Climbing-image nudged elastic bands (NEBs) ran towards the likeliest neighbouring minima. A saddle was sought at each hump, and any that converged was relaxed down both sides, until saddles, or NEBs with no hump, joined the two ends, or a few rounds had run. The lowest hops found are given, with each sort of end in turn. Rates are from harmonic transition-state theory with quantum modes and no thermal expansion, times Skodje and Truhlar's tunnelling factor for a parabolic barrier. A prefactor is one saddle's rate divided by exp(−barrier/kT), so it includes the zero-point energy, which the barrier leaves out. Every method's rate has r²SCAN's prefactor, in which any other mode within 15 cm⁻¹ of zero counts as 15. The modes are the whole cell's, at the lower cutoff. Structures and charges are r²SCAN's. In, Ga and Zn count as bonded to O within 2.65, 2.35 and 2.5 Å, and to H within 2.45, 2.2 and 2.25. A bond to O is broken or made if it passes that by 0.15 Å on both sides. Coordinates are in Å from the O, the vacant site, the H or the middle of two H.", "film's_making": "The film is modelled by 8 cubic, periodic and stoichiometric cells of 168 atoms, with no surface and no hydrogen of their own. A learned potential cooled each from a melt, at 30 K/ps from 1,900 to 700 K, at no pressure. Most compositions were cooled more slowly, but those like this one then tend to crystallise. r²SCAN relaxed the cells to zero pressure, though a cube keeps a shear stress of about 1 GPa, and aged them: it put a vacancy (neutral, and +2) or a proton at each O, or a hydride beside each metal atom, relaxed, undid that and relaxed again, and kept any form that was over 0.04 eV lower with no O–O or metal–metal bond. A wider search can still find lower ones. A sputtered or ALD film isn't made so, and its structure may differ.", "known_errors": "At 34 sites r²SCAN's search was repeated with twice the effort and another seed. Of their 50 lowest barriers, 37 stayed within 0.05 eV. The rest moved by a median of 24%, and three several-fold, mostly as the defect began in another form. At the full cutoff and with opposite finite differences, 12 hops' r²SCAN prefactors moved by 0.08 of a decade (root mean square; 20%), but the harmonic approximation itself wasn't tested. Converged again in cells eight times as large, in r²SCAN at the lower cutoff, 61 barriers moved by 0.10 eV (root mean square; 12% of their mean), and most where the defect rearranges the film widely. Nine more had saddles whose filled level lay over r²SCAN's conduction edge or within 0.3 eV of it, and at least four of those ionised. Even with their electrons kept at the defect, the nine fell by 25% on average (17% in HSE06 at those structures), and two by over 75%. At the same structures, 31 r²SCAN barriers differed in VASP by 0.05 eV (root mean square; 6%). Against the RPA at the same structures, 36 barriers of defects with H were on average 12% lower in r²SCAN, and 7 to 8% in HSE06 and DD-PBE0, while HISS's scattered by 12%. For 24 of bare vacancies, the root mean square difference was 5% in HSE06 and DD-PBE0, 10% in r²SCAN and 14% in HISS. ", "lab_check": "We found no measured barrier or rate that is known to be this defect's, so these values are unchecked. Models of films' anneals and transistors' drift that were built on like calculations have missed their tests against measurements.", "cell": {"atoms": "In48 Zn24 O96", "side_Å": 13.05, "film's_density_g/cm³": 6.48}, "site": "cell 1, site 127 (In3Zn), an O that was chosen at random, apart from its cell's others", "charges": [{"charge": "+2", "start": {"vacant_O_site_in_the_perfect_film,_which_isn't_the_chosen_one": {"its_metals_(and_how_many_O_each_has)": "Zn at 1.91 Å (4 O), In at 2.04 Å (5 O), In at 2.21 Å (6 O), In at 2.34 Å (6 O)", "Bader_charge_e": -1.28, "electron's_potential_energy_over_the_mean_at_O_eV": 0.22}}, "search": "19 relaxations at neighbouring places, 74 NEBs and 83 saddles", "hops": [{"hop": "the vacancy moves", "saddles_on_the_way": 2, "at_the_highest": "a rearrangement on the way", "film's_change": {"furthest_move": "O by 2.06 Å", "move_over_0.5_Å": "4 O, 2 Zn and 1 In", "bonds_broken": "1 In–O and 5 Zn–O", "bonds_made": "2 In–O and 4 Zn–O"}, "saddle": {"its_unstable_mode_moves_most": "Zn", "moving_O's_metals": "Zn at 2.07 Å (5 O), Zn at 2.12 Å (4 O), In at 2.14 Å (6 O), In at 2.23 Å (5 O)", "atoms_within_3.5_Å_of_the_moving_O_xyz": "O 0.00 0.00 0.00; Zn 0.71 0.95 -1.70; Zn -0.62 -1.24 1.60; In -1.65 -0.81 -1.10; In 2.05 -0.75 0.48; O 1.12 -1.04 2.30; Zn -1.35 1.53 1.89; O -1.32 0.94 -2.27; O 2.50 -0.15 -1.47; O -0.21 -2.03 -2.19; O -2.16 -0.17 2.10; O -1.41 -2.67 0.49; O -1.90 2.54 0.38; O 0.97 2.88 -1.60; O 1.92 -2.90 0.18", "imaginary_wavenumber_cm⁻¹": 48}, "end": {"metals_about_the_emptied_site": "In3Zn"}, "end_over_the_start_eV": {"r²SCAN": 0.17, "HSE06": 0.25, "DD-PBE0": 0.24, "HISS": 0.32, "HSE06, relaxed": 0.26}, "barrier_eV": {"r²SCAN": 0.33, "HSE06": 0.4, "DD-PBE0": 0.39, "HISS": 0.44, "HSE06, relaxed": 0.41}, "barrier's_range_across_methods": {"eV": 0.11, "percent_of_their_mean": 27}, "repeats": [{"method": "Exact exchange with RPA correlation in our DFT code, on r²SCAN's orbitals, with a screening cutoff of 200 eV and at the same k-point and structures. The program warns of so coarse a mesh, but in one InGaZnO₄ cell a 2×2×2 one moved a level and two barriers by under 0.01 eV (about 1% of a barrier).", "barrier_eV": 0.43}], "zero-point_change_eV": -0.01, "other_saddles_that_slow_it": [{"over_r²SCAN's_highest_eV": {"r²SCAN": -0.1, "HSE06": -0.05, "DD-PBE0": -0.05, "HISS": 0.03}, "imaginary_wavenumber_cm⁻¹": 111, "zero-point_change_eV": -0.05, "prefactor_THz": {"100 °C": 97.0, "250 °C": 86.0, "400 °C": 82.0}}], "rates": {"100 °C": {"prefactor_THz": 10.0, "log10_of_the_rate_per_second": {"r²SCAN": 8.5, "HSE06": 7.6, "DD-PBE0": 7.7, "HISS": 7.0, "HSE06, relaxed": 7.4}, "range_in_decades": 1.5}, "250 °C": {"prefactor_THz": 10.0, "log10_of_the_rate_per_second": {"r²SCAN": 9.8, "HSE06": 9.2, "DD-PBE0": 9.2, "HISS": 8.7, "HSE06, relaxed": 9.0}, "range_in_decades": 1.1}, "400 °C": {"prefactor_THz": 10.0, "log10_of_the_rate_per_second": {"r²SCAN": 10.5, "HSE06": 10.0, "DD-PBE0": 10.1, "HISS": 9.6, "HSE06, relaxed": 9.9}, "range_in_decades": 0.9}}, "notes": ["Its rates count the other saddle given too, while the barrier and the prefactor beside them are those of r²SCAN's highest alone. A height over it is from single points at both saddles, as the search left them, with spin tested only at a narrow gap. Relaxed HSE06 takes HSE06's."]}, {"hop": "the vacancy moves", "saddles_on_the_way": 1, "film's_change": {"furthest_move": "O by 2.69 Å", "move_over_0.5_Å": "3 O and 1 In", "bonds_broken": "3 In–O and 2 Zn–O", "bonds_made": "3 In–O and 1 Zn–O"}, "saddle": {"its_unstable_mode_moves_most": "O", "moving_O's_metals": "Zn at 2.06 Å (4 O), In at 2.15 Å (6 O), In at 2.23 Å (6 O)", "atoms_within_3.5_Å_of_the_moving_O_xyz": "O 0.00 0.00 0.00; Zn -0.28 -1.82 -0.91; In 1.58 1.44 0.23; In -2.14 0.02 0.62; O -1.20 -1.40 1.91; In 0.99 -1.52 2.00; O -2.12 -1.24 -1.26; O 1.84 0.45 2.16; O 1.10 -1.53 -2.31; O 2.95 0.14 -0.87; O 1.23 2.14 -1.86; Zn 1.83 0.39 -2.55; In -2.01 0.14 -2.78", "imaginary_wavenumber_cm⁻¹": 74}, "end": {"metals_about_the_emptied_site": "In2Zn"}, "end_over_the_start_eV": {"r²SCAN": 0.39, "HSE06": 0.3, "DD-PBE0": 0.31, "HISS": 0.19, "HSE06, relaxed": 0.33}, "barrier_eV": {"r²SCAN": 0.68, "HSE06": 0.72, "DD-PBE0": 0.72, "HISS": 0.76, "HSE06, relaxed": 0.75}, "barrier's_range_across_methods": {"eV": 0.08, "percent_of_their_mean": 11}, "zero-point_change_eV": -0.01, "rates": {"100 °C": {"prefactor_THz": 5.5, "log10_of_the_rate_per_second": {"r²SCAN": 3.6, "HSE06": 3.0, "DD-PBE0": 3.0, "HISS": 2.5, "HSE06, relaxed": 2.6}, "range_in_decades": 1.1}, "250 °C": {"prefactor_THz": 5.5, "log10_of_the_rate_per_second": {"r²SCAN": 6.2, "HSE06": 5.8, "DD-PBE0": 5.8, "HISS": 5.4, "HSE06, relaxed": 5.5}, "range_in_decades": 0.8}, "400 °C": {"prefactor_THz": 5.5, "log10_of_the_rate_per_second": {"r²SCAN": 7.7, "HSE06": 7.3, "DD-PBE0": 7.3, "HISS": 7.1, "HSE06, relaxed": 7.1}, "range_in_decades": 0.6}}}, {"hop": "the vacancy moves", "saddles_on_the_way": 1, "film's_change": {"furthest_move": "O by 2.77 Å", "move_over_0.5_Å": "4 O and 1 Zn", "bonds_broken": "4 In–O and 3 Zn–O", "bonds_made": "4 In–O and 2 Zn–O"}, "saddle": {"its_unstable_mode_moves_most": "O", "moving_O's_metals": "Zn at 1.94 Å (4 O), In at 2.03 Å (4 O)", "atoms_within_3.5_Å_of_the_moving_O_xyz": "O 0.00 0.00 0.00; Zn 1.94 -0.01 -0.03; In -1.48 -0.73 1.18; Zn 0.44 -0.04 -2.76; Zn -1.24 2.16 -1.44; In 0.62 2.47 1.41; O 2.08 0.48 -1.98; O 2.33 1.92 0.36; In -0.45 -2.79 -1.17; O -1.45 0.62 -2.64; O -0.81 1.55 2.60; O -1.28 -2.79 0.79; O -0.96 3.23 0.11; O -0.71 -1.38 3.08", "imaginary_wavenumber_cm⁻¹": 124}, "end": {"metals_about_the_emptied_site": "In2Zn2"}, "end_over_the_start_eV": {"r²SCAN": 0.33, "HSE06": 0.18, "DD-PBE0": 0.18, "HISS": -0.03, "HSE06, relaxed": 0.18}, "barrier_eV": {"r²SCAN": 0.77, "HSE06": 0.8, "DD-PBE0": 0.8, "HISS": 0.84, "HSE06, relaxed": 0.81}, "barrier's_range_across_methods": {"eV": 0.08, "percent_of_their_mean": 10}, "zero-point_change_eV": -0.01, "rates": {"100 °C": {"prefactor_THz": 31.0, "log10_of_the_rate_per_second": {"r²SCAN": 3.2, "HSE06": 2.7, "DD-PBE0": 2.7, "HISS": 2.1, "HSE06, relaxed": 2.6}, "range_in_decades": 1.0}, "250 °C": {"prefactor_THz": 34.0, "log10_of_the_rate_per_second": {"r²SCAN": 6.1, "HSE06": 5.8, "DD-PBE0": 5.8, "HISS": 5.4, "HSE06, relaxed": 5.8}, "range_in_decades": 0.7}, "400 °C": {"prefactor_THz": 35.0, "log10_of_the_rate_per_second": {"r²SCAN": 7.8, "HSE06": 7.6, "DD-PBE0": 7.6, "HISS": 7.2, "HSE06, relaxed": 7.5}, "range_in_decades": 0.6}}}, {"hop": "the vacancy moves", "saddles_on_the_way": 2, "film's_change": {"furthest_move": "O by 3.25 Å", "move_over_0.5_Å": "4 O and 1 In", "bonds_broken": "6 In–O and 2 Zn–O", "bonds_made": "5 In–O and 3 Zn–O"}, "saddle": {"its_unstable_mode_moves_most": "O", "moving_O's_metals": "In at 2.01 Å (4 O), In at 2.10 Å (4 O), Zn at 2.16 Å (5 O)", "atoms_within_3.5_Å_of_the_moving_O_xyz": "O 0.00 0.00 0.00; In 0.17 0.50 1.94; In -1.90 -0.23 -0.85; Zn 1.15 0.42 -1.78; O -0.67 -0.25 -2.51; O -1.45 2.39 0.88; In 0.28 2.95 -0.10; O 2.63 -0.75 -1.42; Zn 1.74 -2.36 -1.10; O -2.03 -2.31 -0.84; O 1.70 2.34 -1.44; In -1.10 -2.96 0.84; O 2.01 0.05 2.65; O 0.76 2.59 2.09; O -3.42 0.63 0.22", "imaginary_wavenumber_cm⁻¹": 80}, "end": {"metals_about_the_emptied_site": "In4"}, "end_over_the_start_eV": {"r²SCAN": 0.93, "HSE06": 0.88, "DD-PBE0": 0.88, "HISS": 0.87, "HSE06, relaxed": 0.88}, "barrier_eV": {"r²SCAN": 1.16, "HSE06": 1.13, "DD-PBE0": 1.13, "HISS": 1.14, "HSE06, relaxed": 1.13}, "barrier's_range_across_methods": {"eV": 0.03, "percent_of_their_mean": 3}, "zero-point_change_eV": -0.01, "rates": {"100 °C": {"prefactor_THz": 36.0, "log10_of_the_rate_per_second": {"r²SCAN": -2.1, "HSE06": -1.7, "DD-PBE0": -1.7, "HISS": -1.9, "HSE06, relaxed": -1.7}, "range_in_decades": 0.4}, "250 °C": {"prefactor_THz": 40.0, "log10_of_the_rate_per_second": {"r²SCAN": 2.4, "HSE06": 2.7, "DD-PBE0": 2.7, "HISS": 2.6, "HSE06, relaxed": 2.7}, "range_in_decades": 0.3}, "400 °C": {"prefactor_THz": 43.0, "log10_of_the_rate_per_second": {"r²SCAN": 4.9, "HSE06": 5.2, "DD-PBE0": 5.2, "HISS": 5.1, "HSE06, relaxed": 5.2}, "range_in_decades": 0.2}}}], "notes": ["The search ended while the defect was still finding lower forms, so few of this one's hops were tried."]}], "note_on_the_runs": "A run of rough relaxations has up to four, with the time of all and the steps of the longest.", "run_times": ["rough r²SCAN relaxations of a search, in our DFT code, 10 runs (167 atoms): 55 to 594 s each on 4 vCPUs (AMD EPYC).", "rough r²SCAN bands, with their saddles and descents, in our DFT code, 83 runs (167 atoms): 60 to 2,493 s each on 8 vCPUs (AMD EPYC, Intel Xeon).", "r²SCAN saddle search and single point, in our DFT code, 5 runs (167 atoms): 199 to 366 s each on 8 vCPUs (AMD EPYC, Intel Xeon).", "single points in HSE06, DD-PBE0, HISS, with the search for lower states, in our DFT code, 5 runs (167 atoms): 39 to 74 s each on one H100.", "HSE06 saddle search and single point, in our DFT code, 3 runs (167 atoms): 34 to 51 s each on one H100.", "r²SCAN relaxation and single point, in our DFT code, 5 runs (167 atoms): 203 to 359 s each on 8 vCPUs (AMD EPYC, Intel Xeon).", "single points in HSE06, DD-PBE0, HISS, with the search for lower states, in our DFT code, 3 runs (167 atoms): 38 to 48 s each on one H200.", "HSE06 relaxation and single point, in our DFT code, 2 runs (167 atoms): 25 to 26 s each on one H200.", "the whole cell's rough r²SCAN force constants, by finite differences, in our DFT code, 5 runs (167 atoms): 169 to 235 s each on one H100.", "HSE06 relaxation and single point, in our DFT code, 2 runs (167 atoms): 22 s each on one H100.", "HSE06 saddle search and single point, in our DFT code (167 atoms): 29 s on one H200.", "the whole cell's rough r²SCAN force constants, by finite differences, in our DFT code (167 atoms): 158 s on one H200.", "single point with r²SCAN, then the RPA, in our DFT code, 2 runs (167 atoms): 98 to 118 s each on one H100.", "single points in r²SCAN, HSE06, DD-PBE0, HISS, with the search for lower states, in our DFT code, 2 runs (167 atoms): 38 to 42 s each on one H100."]}